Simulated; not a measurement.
{"property": "cleavage with guests", "host": "Al", "host_structure": "fcc", "plane": "(1 1 1)", "guest": "He between sites", "coverage": "3.63 per nm², which is 1 in 4 of the plane's own cells", "series": ["The cleavage of fcc Al on (1 1 1), with guests between sites, 1 in 4 cells", "The cleavage of fcc Al on (1 1 1), with He between sites"], "definition": "The guests lie in an ordered sheet at the cut. The work of separation is the energy to part the crystal at a cut, per unit area, and so is the sum of the two new faces' energies. The rigid one moves the two sides apart with no atom relaxed, and the traction is its slope with the opening. The relaxed work's change for each guest is the guest's energy on the new face less that in the crystal, which is the segregation energy in Rice and Wang's theory of embrittlement. A negative one weakens the crystal. The number of guests is fixed, as in a fast fracture, and every cell is neutral. The relaxed work takes them from their lowest form in the crystal to their lowest on a face, and the rigid one parts the crystal as it has relaxed around them. The rigid values are those of one cut. The cut one layer further along, or one that leaves the guests on the other half, can be weaker. Other defects of the same atoms in the crystal, such as a guest on a host atom's site, with that atom pushed out, weren't searched, and may be lower. The z axis is the plane's normal, so a slab's upper face is (1 1 1).", "method": "r²SCAN in VASP 6.6.1 (a patched build), on 28 sites that are 16.1 Å thick, in a cell of 5.64 × 5.64 Å at 60°, with about 12.5 Å of vacuum once they're apart. The learned potential PET-MAD ranked the plane's cuts, of which r²SCAN's lowest was taken, and searched the clean faces for a reconstruction in this cell. It then relaxed the guest from a grid over the faces and from just under them, and from the crystal's empty spheres near the cut, in 133 relaxations. r²SCAN relaxed the lowest forms, and every value and structure here is DFT's. In the crystal the plane's lattice and the cell's lean were held, and its height relaxed on the coarser mesh, so the traction at no opening isn't quite zero. The guest was given no moment of its own in its relaxations. Proposed forms in which a layer peels off, or a whole dense plane of a clean face slides onto other sites, were left out, since in a metastable crystal they begin another phase. The slab's middle, with 4 of its atoms, was held as in the crystal. The rest was relaxed on 48 k-points, and the energy is on 121 k-points, with Methfessel–Paxton smearing of 0.4 eV and, where its faces differ, a dipole correction. A relaxation had that only if the slab has a gap and its two vacuum levels differ by over 1 eV. The closed cell has the same points in the plane, and its cut was opened by lengthening its third vector, with fewer points along that as it opens, which can move the curve's tail by up to 3% of the work. All values are from plane waves to 600 eV and the PAW datasets Al and He_GW. Stresses were corrected for the basis's Pulay stress. The clean cells were run without spin. PBEsol, RPBE and r²SCAN+rVV10 repeated the key energies, and the traction at r²SCAN's peak, as single points on its structures, strained to their own lattices, but for r²SCAN+rVV10, which is on r²SCAN's. The other functionals had the starting moments of r²SCAN's magnetic states, and tried no others. Bader's charges are from critic2. Neighbours are listed out to 3.44 Å, or to 1.22 times the nearest one's distance if that is more, and gaps are those on the k-mesh. There is no spin–orbit coupling, zero-point motion or temperature.", "known_errors": "Values of this sort haven't been checked against measurements. In a few tests, a finer k-mesh, a thicker slab or single points in a second code, our DFT code, moved a guest's change in the relaxed work by about 0.01 eV, or under 1% of its cell's work. A harder search of 9 random cases moved none by over 0.01 eV. Those forms are included, but a face, or a guest on a site, may have a lower one too. The changes in the rigid work and the traction depend far more on the guest's form, and on how it lies to the cut: with N in AlN, two equally low forms give the first as 0.0 and −1.0 eV. ", "doubts": ["Some of these results are doubtful; see the notes after them."], "change_in_the_relaxed_work_eV_per_guest": {"r2SCAN": -3.71, "PBEsol": -3.42, "RPBE": -3.38, "r2SCAN+rVV10": -3.75}, "agreement_on_that_change": "The methods agree on the sign. They span 0.37 eV, or 10% of their mean size.", "change_in_the_relaxed_work_percent": {"r2SCAN": -114.1, "PBEsol": -100.2, "RPBE": -125.0, "r2SCAN+rVV10": -99.1}, "change_in_the_rigid_work_eV_per_guest": {"r2SCAN": -2.27, "PBEsol": -2.2, "RPBE": -2.13, "r2SCAN+rVV10": -2.34}, "change_in_the_peak_traction_percent": {"r2SCAN": -76.0, "PBEsol": -65.6, "RPBE": -78.5, "r2SCAN+rVV10": -72.2}, "agreement_on_the_traction's_change": "The methods agree on the sign. They span 12.9 percentage points, or 18% of their mean size.", "relaxed_work_of_separation_J_per_m2": {"with_guests": {"r2SCAN": -0.266, "PBEsol": -0.005, "RPBE": -0.379, "r2SCAN+rVV10": 0.021}, "clean": {"r2SCAN": 1.89, "PBEsol": 1.954, "RPBE": 1.514, "r2SCAN+rVV10": 2.2}}, "peak_traction_GPa": {"with_guests": {"r2SCAN": 3.26, "PBEsol": 4.17, "RPBE": 2.33, "r2SCAN+rVV10": 3.9}, "clean": {"r2SCAN": 13.6, "PBEsol": 12.1, "RPBE": 10.8, "r2SCAN+rVV10": 14.0}}, "cut": {"bonds_broken_in_the_cell": "12 Al–Al of 2.82 Å", "outermost_atoms": "4 Al on both faces", "gap_between_its_atomic_planes_ang": 2.3}, "perfect_crystal_r2SCAN": {"space_group": "Fm-3m (225)", "conventional_cell_to_which_the_indices_refer": {"a_ang": 3.988}, "atoms": [{"element": "Al", "neighbours_ang": "12 Al at 2.820", "bader_charge_e": 0.0}]}, "guest_in_the_crystal_r2SCAN": {"distance_from_the_cut's_middle_ang": 0.21, "neighbours_ang": "1 Al at 1.955, 2 Al at 2.549, 1 Al at 2.580, 2 Al at 3.183, 2 Al at 3.208, 2 Al at 3.229, 1 Al at 3.386", "bader_charge_e": -0.14, "expansion_along_the_normal_on_the_coarser_mesh_ang": 1.38, "starts_on_the_coarser_mesh": [{"start": "one of the search's", "ended": "as the one given"}, {"start": "one of the search's", "energy_eV": 0.04, "distance_from_the_cut's_middle_ang": 0.0, "neighbours_ang": "6 Al at 2.267, 1 Al at 3.402, 2 Al at 3.414, 3 Al at 3.426"}, {"start": "a shake of the best", "energy_eV": 0.0}], "structure": {"cell_ang": [[5.64, 0.0, 0.0], [2.82, 4.884, 0.0], [-2.82, -1.628, 17.5]], "atoms_ang": ["Al 1.398 0.812 0.980", "Al 2.786 1.609 4.140", "Al 4.218 2.438 6.422", "Al 5.620 3.249 8.775", "Al 7.038 4.070 11.060", "Al 8.415 4.866 13.386", "Al 9.858 5.699 15.470", "Al 2.786 3.263 1.882", "Al 4.218 4.091 4.143", "Al 5.627 4.881 6.473", "Al 7.038 5.705 8.775", "Al 8.446 6.514 11.108", "Al 9.858 7.365 13.387", "Al 11.272 8.146 15.899", "Al 4.218 0.784 1.869", "Al 5.650 1.609 4.140", "Al 7.038 2.437 6.471", "Al 8.456 3.249 8.775", "Al 9.858 4.068 11.108", "Al 11.301 4.866 13.386", "Al 12.678 5.710 15.896", "Al 5.650 3.263 1.882", "Al 7.038 4.066 4.175", "Al 8.449 4.881 6.473", "Al 9.858 5.696 8.794", "Al 11.270 6.514 11.108", "Al 12.678 7.328 13.482", "Al 14.084 8.146 15.899", "He 1.398 -2.405 -0.076"]}}, "guest_on_a_face_r2SCAN": {"face": "upper", "height_over_the_host's_outermost_atom_ang": 5.26, "neighbours_ang": "none within 4.4", "bader_charge_e": 0.0, "work_function_eV": 4.08, "starts_on_the_coarser_mesh": [{"start": "one of the search's", "ended": "as the one given"}, {"start": "a shake of the best", "energy_eV": 0.0}], "structure": {"cell_ang": [[5.64, 0.0, 0.0], [2.82, 4.884, 0.0], [0.0, 0.0, 31.7]], "atoms_ang": ["Al 1.407 0.806 6.250", "Al 2.818 1.624 8.581", "Al 4.228 2.439 10.886", "Al 5.638 3.256 13.206", "Al 7.048 4.072 15.525", "Al 8.457 4.887 17.831", "Al 9.868 5.704 20.160", "Al 2.818 3.248 6.250", "Al 4.228 4.066 8.581", "Al 5.637 4.882 10.886", "Al 7.048 5.699 13.206", "Al 8.458 6.514 15.527", "Al 9.868 7.331 17.831", "Al 11.277 8.147 20.164", "Al 4.228 0.806 6.250", "Al 5.637 1.624 8.581", "Al 7.048 2.439 10.887", "Al 8.458 3.256 13.206", "Al 9.868 4.072 15.527", "Al 11.278 4.887 17.831", "Al 12.688 5.706 20.163", "Al 5.637 3.248 6.250", "Al 7.048 4.065 8.582", "Al 8.458 4.882 10.886", "Al 9.868 5.699 13.206", "Al 11.278 6.514 15.527", "Al 12.688 7.330 17.833", "Al 14.098 8.147 20.164", "He 1.407 1.722 25.419"]}}, "clean_slab_r2SCAN": {"work_function_eV": 4.08, "largest_move_from_the_crystal's_sites_ang": 0.04}, "rigid_opening_with_guests_r2SCAN": {"columns": ["opening_ang", "energy_J_per_m2", "traction_GPa"], "rows": ["0 | 0.0 | 0.36", "0.25 | 0.037 | 2.28", "0.45 | 0.09 | 2.97", "0.65 | 0.153 | 3.24", "0.72 | 0.175 | 3.26", "0.9 | 0.233 | 3.16", "1.4 | 0.37 | 2.29", "2.2 | 0.498 | 1.01", "apart | 0.572 | –"]}, "rigid_opening_clean_r2SCAN": {"columns": ["opening_ang", "energy_J_per_m2", "traction_GPa"], "rows": ["0 | 0.0 | 0.33", "0.25 | 0.172 | 11.3", "0.45 | 0.427 | 13.6", "0.65 | 0.695 | 12.9", "0.9 | 0.986 | 10.3", "1.4 | 1.387 | 5.84", "2.2 | 1.692 | 2.41", "apart | 1.893 | –"]}, "notes_on_the_results": {"doubts": ["The parted crystal is nearly as low as the guests' form in the crystal, or lower. So that form is probably only metastable, and a crack with the guests on its faces, which wasn't searched, may lie lower.", "The guest has left the face and is nearly free. The forces there are under the relaxation's tolerance, so its height means little."]}, "run_times": ["r²SCAN relaxation of the crystal, in VASP (1 atoms): 97 s on 16 vCPUs (AMD EPYC).", "a search of cuts and their faces on the learned potential PET-MAD (7 atoms): 77 s on 16 vCPUs (AMD EPYC).", "r²SCAN relaxation of a slab, in VASP (7 atoms): 46 s on 16 vCPUs (AMD EPYC).", "r²SCAN relaxation of a slab, from a shake, in VASP (7 atoms): 198 s on 16 vCPUs (AMD EPYC).", "a search of faces in a wider cell on the learned potential PET-MAD (28 atoms): 206 s on 16 vCPUs (AMD EPYC).", "r²SCAN relaxation of a slab, in VASP, 2 runs (28 to 29 atoms): 111 to 243 s each on 32 vCPUs (AMD EPYC).", "r²SCAN relaxation of a slab, from a shake, in VASP, 2 runs (28 to 29 atoms): 473 to 769 s each on 32 vCPUs (AMD EPYC).", "a search of a guest's sites on the learned potential PET-MAD (28 atoms): 71 s on 16 vCPUs (AMD EPYC).", "r²SCAN single point of the closed cell, in VASP, 3 runs (28 to 29 atoms): 97 to 734 s each on 32 vCPUs (AMD EPYC, Intel Xeon).", "r²SCAN single point of a slab, in VASP, 4 runs (28 to 29 atoms): 180 to 1,339 s each on 32 vCPUs (AMD EPYC).", "r²SCAN single point of a partly opened cut, in VASP, 13 runs (28 to 29 atoms): 197 to 901 s each on 32 vCPUs (AMD EPYC, Intel Xeon).", "PBEsol relaxation of the crystal, in VASP (1 atoms): 20 s on 16 vCPUs (AMD EPYC).", "PBEsol single point of the closed cell, in VASP, 2 runs (28 to 29 atoms): 165 to 253 s each on 32 vCPUs (AMD EPYC, Intel Xeon).", "PBEsol single point of a slab, in VASP, 4 runs (28 to 29 atoms): 73 to 268 s each on 32 vCPUs (AMD EPYC, Intel Xeon).", "PBEsol single point of a partly opened cut, in VASP, 2 runs (28 to 29 atoms): 100 to 363 s each on 32 vCPUs (AMD EPYC).", "RPBE relaxation of the crystal, in VASP (1 atoms): 23 s on 16 vCPUs (AMD EPYC).", "RPBE single point of the closed cell, in VASP, 2 runs (28 to 29 atoms): 101 to 276 s each on 32 vCPUs (AMD EPYC).", "RPBE single point of a slab, in VASP, 4 runs (28 to 29 atoms): 60 to 287 s each on 32 vCPUs (AMD EPYC).", "RPBE single point of a partly opened cut, in VASP, 2 runs (28 to 29 atoms): 137 to 238 s each on 32 vCPUs (AMD EPYC).", "r²SCAN+rVV10 single point of the closed cell, in VASP, 2 runs (28 to 29 atoms): 144 to 550 s each on 32 vCPUs (Intel Xeon).", "r²SCAN+rVV10 single point of a slab, in VASP, 4 runs (28 to 29 atoms): 183 to 950 s each on 32 vCPUs (AMD EPYC, Intel Xeon).", "r²SCAN+rVV10 single point of a partly opened cut, in VASP, 2 runs (28 to 29 atoms): 382 to 922 s each on 32 vCPUs (AMD EPYC).", "a search of a guest's sites in the crystal on the learned potential PET-MAD (28 atoms): 126 s on 16 vCPUs (Intel Xeon).", "r²SCAN relaxation of the crystal with its guest, in VASP, 2 runs (29 atoms): 757 to 1,514 s each on 32 vCPUs (AMD EPYC).", "r²SCAN relaxation of the crystal with its guest, from a shake, in VASP (29 atoms): 1,552 s on 32 vCPUs (AMD EPYC)."]}